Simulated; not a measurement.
{"formula": "SnTa4Se8", "space_group": "P6_3/mmc", "property": "orbital make-up of the electronic states", "method": {"name": "r²SCAN, with Löwdin's projections of the states", "program": "our DFT code", "known_error": "In our tests on 61 crystals, our DFT code and VASP agreed within 0.05 eV on a centre and 1 point on a share nine times in ten, but another choice of orbitals often changes a share by 10 to 60% of itself, and typically moves a centre by 0.1 eV, or by 0.3 for an early metal's d and 0.7 for a metal's p."}, "notes": ["Our DFT code projects the states on free atoms' orbitals, made orthogonal by Löwdin's method, and our own script averages over energy, so counts and shares are approximate.", "A shell's centre is the mean energy of the middle 80% of its filled states, over all its element's atoms, and its marks are the means around their 10% and 90% points. Its count includes its share of the bonds, so a formally empty shell has one too.", "Energies are from the Fermi level, and states are counted down to −17 eV. A shell may have gaps between its marks, so its centre is a mean and needn't be a level. Weight in a distant band can pull a mark far out, and the centre too.", "Densities of states are of both spins, and are converged to about 5%, except beside narrow peaks and in dips. Those at the Fermi level are averaged over about 0.1 eV, so beside a steep edge they take in its tail.", "The rest of the states lies in shells that aren't named, such as most elements' outer s, or in no orbital, as between the atoms. Most metals' empty p shells aren't projected on, so their neighbours' counts and shares take in part of that weight.", "These states are calculated without spin–orbit coupling, which would split Se 4p, Sn 5p and Ta 5d."], "values": {"filled_shells": {"Sn 5s": {"electrons_per_atom": 1.9, "centre_eV": -6.19, "lower_mark_eV": -9.2, "upper_mark_eV": -1.5}, "Sn 5p": {"electrons_per_atom": 1.6, "centre_eV": null, "lower_mark_eV": null, "upper_mark_eV": -1.6}, "Ta 5d": {"electrons_per_atom": 4.0, "centre_eV": -2.82, "lower_mark_eV": null, "upper_mark_eV": -0.4}, "Se 4p": {"electrons_per_atom": 4.4, "centre_eV": -3.51, "lower_mark_eV": -5.7, "upper_mark_eV": -1.7}}, "states_at_the_fermi_level_per_eV_per_atom": 0.29, "mean_states_per_eV_per_atom_in_ranges_from_the_fermi_level": {"−1.5 to 0 eV": 0.4, "−0.3 to 0 eV": 0.39, "0 to 0.3 eV": 0.32, "0 to 1.5 eV": 0.14}, "shares_at_the_fermi_level_percent": {"Ta 5d": 72, "Se 4p": 19, "Sn 5p": 3, "the rest": 6}, "states_at_the_fermi_level_per_eV_per_atom_of_its_element": {"Sn 5s": 0.009, "Sn 5p": 0.11, "Ta 5d": 0.67, "Se 4p": 0.09}}, "structure": {"cell": {"a": 6.966, "c": 15.064}, "sites": [["Sn", "2a", 0, 0, 0], ["Ta", "2b", 0, 0, 0.25], ["Ta", "6h", 0.4893, 0.9786, 0.25], ["Se", "4f", "1/3", "2/3", 0.134], ["Se", "12k", 0.1693, 0.3386, 0.6423]], "relaxed_in": "r²SCAN", "starting_structure": "a guess, made by putting other elements into another crystal's structure, and relaxing or resizing it with learned potentials"}, "ground_state": {"method": "r²SCAN", "program": "our DFT code", "energy_above_hull_meV_per_atom": 0, "magnetic_order": "none"}, "notes_on_the_results": {"notes": ["Part of Sn 5p lies far down, among the s bands, which pull its lower mark down to −13.3 eV, and can pull its centre too, which comes out at −4.90 eV, so neither is given as a value.", "Part of Ta 5d lies far down, among the s bands, which pull its lower mark down to −8.6 eV, so that isn't given as a value.", "Within 1.5 eV of the Fermi level the density of states, per eV and atom and averaged over about 0.1 eV, is highest (0.97) at −0.50 eV. It stays above half of that from −0.72 to −0.38 eV. Unaveraged, it is under 0.002, as in a gap or a very light band, from about +0.59 to +1.19 eV.", "The remaining notes are on the crystal's structure and ground state.", "The crystal's relaxation began in space group P6_3mc with 26 atoms in the primitive cell, and ended within 0.03 Å of the higher symmetry of space group P6_3/mmc."]}, "run_times": {"this_property": ["Our DFT code, r²SCAN single point with density of states (26 atoms, 108 k-points, 605-point k-mesh for the density of states): 1.7 min on 16 vCPUs (Intel Xeon)."]}}